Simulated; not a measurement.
{"material": "R-3c Al₆Ge₅(10-11) on R-3 CaPtF₆(01-12)", "family": "junctions of semiconductors and insulators", "design": {"substrate": "CaPtF6", "film": "Al6Ge5", "fit": 1}, "method": "One abrupt interface between two stoichiometric slabs in vacuum, at 0 K, with the film strained to the substrate. Indices are on the axes of each space group's standard setting. Each crystal was relaxed beforehand in r²SCAN+rVV10 in VASP. The learned potential PET-MAD ranked its faces and endings, and with D3 chose the arrangement, and but for magnetic metals and some other magnets set the film's thinning and inner displacements and each slab's far face, which DFT holds as they are. r²SCAN+rVV10 in our DFT code (PAW, 480 eV, dipole correction) relaxed up to 6 Å on each side of the interface, and the same atoms of each slab alone, for up to three pairs of endings. The values are those of the pair with the highest work of separation less the cost of its two cuts, which is the potential's less what the bare slabs gain in DFT. That pair's bare film is then compared, by its shape, with a table, made once beforehand, of the substrates that this library's calculations relaxed for the same cut of its face. Here the most like of them lies clearly above the lowest in a cell that tiles this one, of those with no more paired anions. So the film is also started from that lowest slab, strained to fit, and relaxed and run in the same way as the search's. It ends 0.29 J/m² lower, so the work of separation, the film's bare levels and the dipole are that film's. The field that carries the film's band edges to the interface in the joined cell is still fitted with the search's own film. Band edges are those of the unstrained bulk crystals in HSE06, plus any spin–orbit shift, lined up by the atoms' potentials in each slab's middle, and followed to the interface along any field there. The spin–orbit shifts of CaPtF₆ and Al₆Ge₅ are from r²SCAN in VASP.", "check_against_measurements": {"summary": "The valence offsets were compared with published measurements on 103 pairs, whatever face was measured, and the conduction offsets on 40, many of them derived from measured gaps. They were 0.91 and 0.93 eV off (root mean square). Half of the valence offsets were within 0.38 eV, but 19 missed by over 1 eV, and the worst by 3.9 eV. Sorted afterwards, those with a face that is said to be made neutral by a partly filled plane, or with a warning of a field, did no better than predicting no change, and those with a gap of over 6 eV were about 1.2 eV off. The work and the dipole are unchecked. About a fifth of the library was added after this comparison: most of its magnets, ordered alloys and semimetals, every crystal of over 24 atoms, and those with Pr, Nd or a noble gas.", "properties": {"valence offset": {"bar": "missed, with a mean error in a change of 0.92 eV, against a bar of 0.35 and 1.76 for predicting no change", "least_change_taken_as_resolved": "0.95 eV"}, "conduction offset": {"bar": "missed, with a mean error in a change of 0.70 eV, against a bar of 0.35 and 1.42 for predicting no change", "least_change_taken_as_resolved": "0.95 eV"}}}, "known_limit": "Our DFT code often warns that a k-mesh, which is shifted off Γ, lacks the crystal's symmetry. For 107 bulk crystals with that warning, the HSE06 gaps were within 0.1 eV of VASP's. Its effect on the slabs is untested.", "warnings": ["Nothing tests how far the two crystals would react in time, or whether this interface could be grown. Other faces, endings or oxygen contents can give very different values."], "caution": "Some of these results are doubtful; see the notes after them.", "substrate": {"formula": "CaPtF6", "space_group": "R-3", "lattice_lengths_A": [5.068, 5.068, 14.946], "face": "(01-12)", "cells_in_the_ending": 1, "outer_planes_before_relaxing": "F, F₂ at 1.1 Å, CaPt at 1.7 Å, F₂ at 2.4 Å", "on_the_relaxed_bare_face": "each element's outermost atom lies at a depth of 0.0 Å for F, 1.7 Å for Pt and 1.7 Å for Ca", "hse06_gap_eV": 4.65, "r2scan_rvv10_gap_without_spin_orbit_coupling_eV": 3.16, "spin_orbit_coupling_included": true, "bare_ionisation_energy_eV": 9.43, "bare_electron_affinity_eV": 4.78}, "film": {"formula": "Al6Ge5", "space_group": "R-3c", "lattice_lengths_A": [11.421, 11.421, 11.629], "face": "(10-11)", "cells_in_the_ending": 1, "outer_planes_before_relaxing": "Al, AlGe at 0.8 Å, AlGe at 1.3 Å, Ge at 2.0 Å (the cut goes through a plane of Al₂, and leaves it partly filled, with Al)", "on_the_relaxed_bare_face": "each element's outermost atom lies at a depth of 0.0 Å for Ge and 0.3 Å for Al", "note": "The lattice lengths are the unstrained crystal's, and the bare levels the strained film's.", "hse06_gap_eV": 0.79, "r2scan_rvv10_gap_without_spin_orbit_coupling_eV": 0.7, "spin_orbit_coupling_included": true, "bare_ionisation_energy_eV": 4.74, "bare_electron_affinity_eV": 3.95}, "fit": "1 cell of Al₆Ge₅(10-11) on 2 of CaPtF₆(01-12), with [1-10-1] along [20-2-1], in 58.6 Å² and 146 atoms; the film is strained by +1.2% and −0.4% in the plane and −0.2% along its normal", "values": {"valence_offset_eV": 3.63, "conduction_offset_eV": -0.23, "work_of_separation_J_per_m2": 3.19, "shortest_distance_across_A": 1.71, "interface_dipole_eV": -1.07, "alignment": "straddling (type I), with the lower conduction edge in Al₆Ge₅ and the higher valence edge in Al₆Ge₅"}, "standard_errors": {}, "definitions": {"valence_offset_eV": "The film's valence edge less the substrate's.", "conduction_offset_eV": "The film's conduction edge less the substrate's.", "work_of_separation_J_per_m2": "The energy to part the interface into two relaxed slabs, with the film still strained.", "shortest_distance_across_A": "The shortest distance between an atom of the substrate and one of the film.", "interface_dipole_eV": "How far joining raises the film's levels against the substrate's, from where a common vacuum level puts them."}, "search": ["the learned potential PET-MAD, with D3's dispersion, relaxed 32 placings, and has a work of separation of 3.74 J/m² for this one, against its own bare slabs", "CaPtF₆ ends, before relaxing and in one cell of its face, in F, F₂ at 1.1 Å, CaPt at 1.7 Å, F₂ at 2.4 Å", "Al₆Ge₅ ends, before relaxing and in one cell of its face, in Al, AlGe at 0.8 Å, AlGe at 1.3 Å, Ge at 2.0 Å (the cut goes through a plane of Al₂, and leaves it partly filled, with Al)"], "other_endings": [], "bonding": "shortest distance across 1.71 Å (Al–F, the film's atom first); contacts within 1.17 times their covalent radii and 0.7 Å of both atoms' shortest: Al–F 15.4 per nm² at 1.71–1.95 Å", "structure": {"cell_A": [[5.068, 5.777, 0.0], [-5.068, 5.777, 0.0], [0.0, 0.0, 56.0]], "symbols": "F F F Ca Pt F F F F F F Ca Pt F F F F F F Ca Pt F F F F F F Ca Pt F F F F F F Ca Pt F F F F F F Ca Pt F F F F F F Ca Pt F F F F F F Ca Pt F F F F F F Ca Pt F F F F F F Ca Pt F F F Al Al Ge Ge Al Ge Al Ge Ge Al Al Al Al Ge Ge Al Ge Al Ge Ge Al Al Al Al Ge Ge Al Ge Al Ge Ge Al Al Al Al Ge Ge Al Ge Al Ge Ge Al Al Al Al Ge Ge Al Ge Al Ge Ge Al Al Al Al Ge Ge Al Ge Al Ge Ge Al Al", "substrate_atoms": 80, "positions_from_the_learned_potential_A": [[-1.6, 6.0, 7.27], [-4.0, 6.59, 8.34], [1.88, 3.91, 8.28], [0.14, 2.68, 9.06], [2.62, 5.6, 8.93], [-1.72, 7.29, 9.57], [-0.89, 10.38, 9.51], [1.78, 5.18, 10.67], [0.89, 2.33, 11.09], [-1.55, 8.74, 12.13], [-0.71, 6.08, 12.17], [2.53, 4.89, 12.79], [0.0, 2.0, 12.79], [0.71, 3.7, 13.41], [-3.5, 6.82, 13.45], [-0.86, 7.44, 14.51], [3.39, 4.55, 14.86], [0.97, 5.18, 15.92], [1.83, 2.52, 15.96], [0.0, 1.33, 16.58], [2.53, 4.22, 16.58], [-1.83, 5.93, 17.19], [-0.97, 9.04, 17.24], [1.68, 3.89, 18.29], [0.86, 1.0, 18.64], [-1.56, 7.4, 19.7], [-0.71, 10.52, 19.74], [2.57, 3.54, 20.24], [0.01, 0.67, 20.37], [0.76, 2.34, 21.08], [1.53, 5.44, 21.12], [-0.85, 6.05, 22.07], [2.57, 3.55, 22.72], [2.17, 4.9, 25.07], [-1.8, 6.95, 24.24], [-3.86, 6.33, 23.51], [-2.22, 8.8, 24.65], [0.81, 0.98, 25.72], [0.71, 7.84, 26.77], [-2.04, 8.33, 26.57], [3.46, 6.0, 7.27], [1.07, 6.59, 8.34], [-3.18, 3.91, 8.28], [0.14, 8.46, 9.06], [-2.44, 5.6, 8.93], [3.35, 7.29, 9.57], [-0.89, 4.61, 9.51], [-3.29, 5.18, 10.67], [0.89, 8.1, 11.09], [-1.55, 2.97, 12.13], [4.36, 6.08, 12.17], [-2.53, 4.89, 12.79], [0.0, 7.78, 12.79], [0.71, 9.48, 13.41], [1.56, 6.82, 13.45], [-0.86, 1.67, 14.51], [-1.68, 4.55, 14.86], [-4.1, 5.18, 15.92], [1.83, 8.29, 15.96], [0.0, 7.11, 16.58], [-2.53, 4.22, 16.58], [3.24, 5.93, 17.19], [-0.97, 3.27, 17.24], [-3.39, 3.89, 18.29], [0.86, 6.78, 18.64], [3.5, 7.4, 19.7], [-0.71, 4.74, 19.74], [-2.58, 3.55, 20.25], [-0.01, 6.45, 20.34], [0.68, 8.15, 21.01], [-3.48, 5.55, 21.17], [4.35, 6.1, 22.18], [-2.06, 3.6, 22.4], [-3.48, 4.35, 24.59], [1.03, 6.84, 24.45], [0.69, 4.84, 23.2], [-1.74, 3.43, 24.3], [0.06, 5.32, 26.59], [0.04, 2.65, 23.8], [-1.32, 3.2, 26.3], [2.48, 6.33, 48.37], [1.3, 9.89, 48.26], [-1.18, 10.13, 48.73], [-1.52, 2.8, 48.41], [-2.13, 8.29, 47.38], [0.06, 6.87, 47.56], [1.95, 8.13, 46.39], [0.51, 2.8, 46.77], [-3.46, 4.93, 45.91], [4.1, 4.77, 46.16], [0.89, 5.11, 45.8], [-1.46, 6.35, 45.4], [0.24, 1.11, 44.92], [2.73, 6.47, 44.64], [-1.62, 8.7, 44.49], [-2.73, 3.32, 43.99], [-0.66, 4.61, 43.6], [1.47, 3.36, 43.0], [0.28, 8.65, 42.78], [-4.16, 6.63, 42.47], [3.36, 6.82, 42.25], [0.24, 6.34, 41.83], [-2.25, 5.17, 41.6], [-0.3, 10.48, 41.18], [2.15, 4.89, 40.97], [-2.27, 2.87, 40.64], [1.6, 2.37, 40.44], [-1.34, 6.91, 39.84], [0.8, 8.15, 39.23], [-0.38, 2.88, 39.02], [0.25, 10.67, 38.7], [2.71, 4.69, 38.49], [-0.41, 5.19, 38.08], [-2.9, 6.33, 37.83], [4.1, 6.83, 37.42], [1.5, 6.63, 37.21], [2.15, 2.87, 36.88], [0.96, 9.15, 36.68], [-1.98, 4.61, 36.08], [0.16, 3.36, 35.48], [-1.03, 8.65, 35.26], [-0.4, 0.85, 34.94], [2.05, 6.82, 34.73], [-1.07, 6.34, 34.31], [-3.56, 5.17, 34.08], [3.45, 4.7, 33.66], [0.84, 4.89, 33.44], [1.48, 8.64, 33.12], [0.28, 2.37, 32.92], [-2.67, 6.93, 32.32], [-0.51, 8.17, 31.67], [-1.68, 2.83, 31.52], [3.99, 4.82, 31.2], [1.39, 4.56, 30.96], [-1.77, 5.13, 30.59], [-4.24, 6.3, 30.28], [2.72, 6.77, 29.98], [0.18, 6.53, 29.91], [0.87, 2.87, 29.09], [0.4, 8.5, 28.42], [-3.16, 4.7, 28.51], [-0.84, 4.19, 27.69], [3.13, 3.64, 28.33], [3.22, 6.04, 27.7], [1.45, 6.36, 26.04], [0.54, 0.64, 27.37]], "relaxed_positions_A": [[-1.6, 6.0, 7.27], [-4.0, 6.59, 8.34], [1.88, 3.91, 8.28], [0.14, 2.68, 9.06], [2.62, 5.6, 8.93], [-1.72, 7.29, 9.57], [-0.89, 10.38, 9.51], [1.78, 5.18, 10.67], [0.89, 2.33, 11.09], [-1.55, 8.74, 12.13], [-0.71, 6.08, 12.17], [2.53, 4.89, 12.79], [0.0, 2.0, 12.79], [0.71, 3.7, 13.41], [-3.5, 6.82, 13.45], [-0.86, 7.44, 14.51], [3.39, 4.55, 14.86], [0.97, 5.18, 15.92], [1.83, 2.52, 15.96], [0.0, 1.33, 16.58], [2.53, 4.22, 16.58], [-1.83, 5.93, 17.19], [-0.97, 9.04, 17.24], [1.68, 3.89, 18.29], [0.86, 1.0, 18.64], [-1.56, 7.4, 19.7], [-0.71, 10.52, 19.74], [2.64, 3.51, 20.25], [0.06, 0.66, 20.39], [0.92, 2.32, 21.12], [1.67, 5.26, 21.25], [-0.71, 5.99, 22.17], [2.88, 3.59, 23.26], [1.78, 4.55, 25.54], [-1.86, 6.77, 24.46], [-3.73, 6.05, 23.4], [-2.48, 8.53, 25.04], [0.33, 0.37, 25.38], [0.61, 7.94, 26.72], [-3.09, 7.63, 26.76], [3.46, 6.0, 7.27], [1.07, 6.59, 8.34], [-3.18, 3.91, 8.28], [0.14, 8.46, 9.06], [-2.44, 5.6, 8.93], [3.35, 7.29, 9.57], [-0.89, 4.61, 9.51], [-3.29, 5.18, 10.67], [0.89, 8.1, 11.09], [-1.55, 2.97, 12.13], [4.36, 6.08, 12.17], [-2.53, 4.89, 12.79], [0.0, 7.78, 12.79], [0.71, 9.48, 13.41], [1.56, 6.82, 13.45], [-0.86, 1.67, 14.51], [-1.68, 4.55, 14.86], [-4.1, 5.18, 15.92], [1.83, 8.29, 15.96], [0.0, 7.11, 16.58], [-2.53, 4.22, 16.58], [3.24, 5.93, 17.19], [-0.97, 3.27, 17.24], [-3.39, 3.89, 18.29], [0.86, 6.78, 18.64], [3.5, 7.4, 19.7], [-0.71, 4.74, 19.74], [-2.53, 3.51, 20.28], [0.06, 6.4, 20.39], [0.76, 8.12, 21.05], [-3.38, 5.44, 21.19], [4.42, 6.06, 22.18], [-1.97, 3.4, 22.4], [-3.25, 4.18, 24.63], [1.2, 6.68, 24.56], [0.88, 4.81, 23.29], [-1.53, 3.32, 24.27], [-0.08, 5.54, 26.83], [0.21, 2.56, 23.7], [-0.98, 3.21, 26.24], [2.49, 6.5, 48.42], [1.31, 10.05, 48.31], [-1.18, 10.29, 48.78], [-1.51, 2.96, 48.46], [-2.12, 8.46, 47.43], [0.06, 7.03, 47.61], [1.96, 8.29, 46.44], [0.52, 2.96, 46.82], [-3.45, 5.09, 45.96], [4.11, 4.93, 46.21], [0.89, 5.27, 45.85], [-1.45, 6.52, 45.45], [0.24, 1.27, 44.97], [2.74, 6.63, 44.69], [-1.61, 8.86, 44.54], [-2.72, 3.48, 44.04], [-0.65, 4.78, 43.65], [1.48, 3.52, 43.05], [0.29, 8.82, 42.83], [-4.15, 6.79, 42.52], [3.37, 6.98, 42.3], [0.25, 6.5, 41.88], [-2.24, 5.34, 41.65], [-0.3, 10.64, 41.23], [2.16, 5.05, 41.01], [-2.26, 3.03, 40.69], [1.61, 2.54, 40.49], [-1.33, 7.07, 39.89], [0.81, 8.32, 39.28], [-0.37, 3.04, 39.07], [0.26, 10.83, 38.75], [2.72, 4.85, 38.54], [-0.4, 5.35, 38.13], [-2.9, 6.5, 37.88], [4.11, 6.99, 37.47], [1.51, 6.79, 37.25], [2.16, 3.03, 36.93], [0.96, 9.31, 36.73], [-1.97, 4.78, 36.13], [0.17, 3.52, 35.53], [-1.03, 8.82, 35.31], [-0.39, 1.02, 34.99], [2.06, 6.98, 34.78], [-1.06, 6.5, 34.36], [-3.55, 5.34, 34.13], [3.46, 4.87, 33.71], [0.85, 5.05, 33.49], [1.49, 8.81, 33.17], [0.29, 2.54, 32.97], [-2.67, 7.07, 32.34], [-0.53, 8.37, 31.8], [-1.67, 3.1, 31.58], [4.03, 5.05, 31.11], [1.37, 4.91, 31.04], [-1.74, 5.32, 30.54], [-4.17, 6.5, 30.2], [2.7, 7.1, 30.01], [0.16, 6.83, 29.95], [0.87, 3.13, 29.32], [0.34, 8.65, 28.34], [-3.13, 4.77, 28.45], [-0.82, 4.17, 27.73], [3.19, 4.06, 28.78], [3.35, 6.34, 27.76], [1.42, 6.34, 26.23], [0.7, 0.61, 27.03]], "largest_force_eV_per_A": 0.047}, "notes_on_the_results": {"warnings": ["The slab of Al₆Ge₅ carries a field, by which its levels are put 0.19 eV higher at the interface than in its middle. The values are less sure for that.", "Al₆Ge₅'s bare levels, and so the dipole, are those of its partly filled plane, and may be far from a real surface's. So may the line-up, where the crystals hardly bond.", "The joined cell has next to no gap in r²SCAN, so the offsets depend on how the states there are filled.", "The joined cell has rearranged, moving an atom of F in CaPtF₆ by 2.9 Å and an atom of Ge in Al₆Ge₅ by 1.5 Å, and another search could end elsewhere.", "The crystals have begun to react or mix, and the values include that. These atoms have lost at least half of their shortest bonds to their own crystal, and are bonded to the other: 4 F of CaPtF₆ (from Pt to Al) and 1 Al of Al₆Ge₅ (from Ge to F).", "Alone, the slab of Al₆Ge₅ has rearranged, moving an atom of Al by 2.1 Å. Its bare levels are that slab's, and the work is measured against it.", "The joined cell is the search's own, and wasn't started again from the lower bare film, so it may not be the lowest. A lower one would have a higher work, and could have another line-up and dipole.", "The comparison with measurements had each search's own bare slabs and joined cell, so it doesn't test a work that is found this way."]}, "run_times": ["structure search with the learned potential PET-MAD and D3 (146 atoms): 672 s on 16 vCPUs (AMD EPYC).", "r²SCAN+rVV10 potentials and edges of a bulk crystal in our DFT code, 2 runs (8 to 22 atoms): 7 to 10 s each on 16 vCPUs (AMD EPYC, Intel Xeon).", "HSE06 band edges of a bulk crystal in our DFT code (8 atoms): 7 s on 16 vCPUs (AMD EPYC).", "HSE06 band edges of a bulk crystal in our DFT code (22 atoms): 8 s on 60 vCPUs (AMD EPYC).", "r²SCAN+rVV10 relaxation of a slab in our DFT code, 3 runs (66 to 146 atoms): 61 to 567 s each on 16 vCPUs (AMD EPYC, Intel Xeon).", "r²SCAN+rVV10 single point of a slab in our DFT code, 3 runs (66 to 146 atoms): 57 to 323 s each on 16 vCPUs (AMD EPYC, Intel Xeon).", "r²SCAN+rVV10 relaxation of the film that starts from the table's slab in our DFT code (66 atoms): 100 s on 16 vCPUs (Intel Xeon).", "r²SCAN+rVV10 single point of the film that starts from the table's slab in our DFT code (66 atoms): 92 s on 16 vCPUs (Intel Xeon).", "HSE06 band edges of CaPtF₆, at listed points and over the zone, in our DFT code (8 atoms): 15 s on 16 vCPUs (AMD EPYC).", "HSE06 band edges of Al₆Ge₅, at listed points and over the zone, in our DFT code (22 atoms): 22 s on 16 vCPUs (AMD EPYC)."]}